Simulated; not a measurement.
{"material": "Pm-3m LaPd₃(110) on P2₁/m TiS₃(001)", "family": "metals on semiconductors and insulators", "design": {"substrate": "TiS3", "film": "LaPd3", "fit": 1}, "method": "One abrupt interface between two stoichiometric slabs in vacuum, at 0 K, with the film strained to the substrate. Indices are on the axes of each space group's standard setting. Each crystal was relaxed beforehand in r²SCAN+rVV10 in VASP. The learned potential PET-MAD ranked its faces and endings, and with D3 chose the arrangement, and but for magnetic metals and some other magnets set the film's thinning and inner displacements and each slab's far face, which DFT holds as they are. r²SCAN+rVV10 in our DFT code (PAW, 480 eV, dipole correction) relaxed up to 6 Å on each side of the interface, and the same atoms of each slab alone, for up to three pairs of endings. The values are those of the pair with the highest work of separation less the cost of its two cuts, which is the potential's less what the bare slabs gain in DFT. Band edges are those of the unstrained bulk crystals in HSE06, plus any spin–orbit shift from r²SCAN in VASP, lined up by the atoms' potentials in each slab's middle, and followed to the interface along any field there.", "check_against_measurements": {"summary": "The barriers were compared with published measurements on 249 pairs, whatever face was measured and with a pair's two barriers related by its measured gap, and were 0.45 eV off for electrons and 0.53 for holes (root mean square), with the largest misses on wide gaps. Their differences between two substrates under one metal beat predicting none, though for electrons only narrowly without the gaps of over 5 eV, but those between two metals on one substrate didn't: they were 0.44 eV off against 0.38, though 70% of those measured at 0.2 eV or more had the right sign. The works were compared with those of 62 pairs, mostly from liquid drops on ceramics or glass and then raised by 28% (the median by which the solid metals' calculated surface energies exceed their liquids' measured surface tensions), and were 0.76 J/m² too high on average, most of all on nitrides, SiC and diamond, and their differences were worse than predicting none (1.04 against 0.54 J/m²). The dipole is unchecked. Where two metals' barriers were calculated to differ by 0.65 eV or more, the measured difference was typically a third of that, so a ranking of metals is the calculation's, and may not hold in real contacts. The 25 electron barriers that were calculated at 0.6 eV or less, with 1.5 eV or more for holes, were 0.5 eV too low on average. About a fifth of the library was added after this comparison: most of its magnets, ordered alloys and semimetals, every crystal of over 24 atoms, and those with Pr, Nd or a noble gas. Eleven electron barriers with those metals, seven of them Cr's, were then 0.77 eV off, or 0.43 without Cr on BN, which was 2.2 eV too low. Three more were stopped unfinished.", "properties": {"electron barrier": {"bar": "missed, with an error in a change of substrate of 0.63 eV, against a bar of 0.40 and 1.31 for predicting no change", "least_change_taken_as_resolved": "0.65 eV"}, "hole barrier": {"bar": "missed, with an error in a change of substrate of 0.80 eV, against a bar of 0.40 and 1.71 for predicting no change", "least_change_taken_as_resolved": "0.8 eV"}}, "failed": {"a barrier's change between two metals on one substrate": "an error of 0.44 eV, against a bar of 0.40 and 0.38 for predicting no change", "work of separation": "an error in a change of 1.04 J/m², against a bar of 0.45 and 0.54 for predicting no change"}}, "known_limit": "Against measurements of liquid metals on crystals with a gap, this method's works of separation did worse than predicting no change. They are those of ideal, clean faces, and can be many times the measured ones, above all on diamond, SiC and nitrides.", "warnings": ["Nothing tests how far the two crystals would react in time, or whether this interface could be grown. Other faces, endings or oxygen contents can give very different values."], "caution": "Some of these results are doubtful; see the notes after them.", "substrate": {"formula": "TiS3", "space_group": "P2_1/m", "lattice_lengths_A": [4.988, 3.403, 8.81], "face": "(001)", "cells_in_the_ending": 1, "outer_planes_before_relaxing": "S₂, Ti at 1.5 Å, S at 2.4 Å", "on_the_relaxed_bare_face": "each element's outermost atom lies at a depth of 0.0 Å for S and 1.5 Å for Ti", "hse06_gap_eV": 1.09, "r2scan_rvv10_gap_without_spin_orbit_coupling_eV": 0.49, "spin_orbit_coupling_included": false, "bare_ionisation_energy_eV": 5.85, "bare_electron_affinity_eV": 4.76}, "film": {"formula": "LaPd3", "space_group": "Pm-3m", "lattice_lengths_A": [4.184, 4.184, 4.184], "face": "(110)", "cells_in_the_ending": 1, "outer_planes_before_relaxing": "Pd, LaPd at 1.5 Å, Pd₂ at 3.0 Å (the cut goes through a plane of Pd₂, and leaves it partly filled, with Pd)", "on_the_relaxed_bare_face": "each element's outermost atom lies at a depth of 0.0 Å for Pd and 1.0 Å for La", "note": "The lattice lengths are the unstrained crystal's, and the bare levels the strained film's.", "bare_work_function_eV": 3.54}, "fit": "2 cells of LaPd₃(110) on 3 of TiS₃(001), with [1-10] along [1-10], in 50.9 Å² and 104 atoms; the film is strained by +3.2% and −0.4% in the plane and −0.9% along its normal", "values": {"electron_barrier_eV": 0.28, "hole_barrier_eV": 0.81, "work_of_separation_J_per_m2": 1.75, "shortest_distance_across_A": 2.36, "interface_dipole_eV": -1.5}, "standard_errors": {"work_of_separation_J_per_m2": 0.06, "electron_barrier_eV": 0.2, "hole_barrier_eV": 0.2, "interface_dipole_eV": 0.47, "shortest_distance_across_A": 0.11}, "definitions": {"electron_barrier_eV": "The substrate's conduction edge less the Fermi level.", "hole_barrier_eV": "The Fermi level less the substrate's valence edge.", "work_of_separation_J_per_m2": "The energy to part the interface into two relaxed slabs, with the film still strained.", "shortest_distance_across_A": "The shortest distance between an atom of the substrate and one of the film.", "interface_dipole_eV": "How far joining raises the film's levels against the substrate's, from where a common vacuum level puts them.", "standard_errors": "Rough allowances for tied endings, a field in a slab, charge in r²SCAN's bands or a semimetal's gap on the k-mesh. They aren't statistical, and leave out the method's own error."}, "search": ["the learned potential PET-MAD, with D3's dispersion, relaxed 32 placings of 3 pairs of endings, and has a work of separation of 1.87 J/m² for this one", "TiS₃ ends, before relaxing and in one cell of its face, in S₂, Ti at 1.5 Å, S at 2.4 Å", "LaPd₃ ends, before relaxing and in one cell of its face, in Pd, LaPd at 1.5 Å, Pd₂ at 3.0 Å (the cut goes through a plane of Pd₂, and leaves it partly filled, with Pd)"], "other_endings": ["in the same DFT with LaPd₃ ending in LaPd, Pd₂ at 1.5 Å, LaPd at 3.0 Å, which ranks 0.13 J/m² behind: electron barrier 0.33 eV, hole barrier 0.75 eV, dipole −2.35 eV and work of separation 1.63 J/m², with a bare work function of 2.74 eV for LaPd₃ and Pd–S nearest across (its joined cell's furthest atom, of S, moved 0.39 Å; less sure, for charge in r²SCAN's own bands)", "in the same DFT with LaPd₃ ending in Pd₂, LaPd at 1.5 Å, Pd₂ at 3.0 Å, which ranks 0.38 J/m² behind: electron barrier 0.21 eV, hole barrier 0.88 eV, dipole −0.77 eV and work of separation 1.38 J/m², with a bare work function of 4.20 eV for LaPd₃ and Pd–S nearest across (its joined cell's furthest atom, of Pd, moved 0.33 Å; less sure, for charge in r²SCAN's own bands)", "another pair of endings ties with the first, in this ranking or in the potential's alone, so its values could have come first"], "bonding": "shortest distance across 2.36 Å (Pd–S, the film's atom first); contacts within 1.17 times their covalent radii and 0.7 Å of both atoms' shortest: Pd–S 7.9 per nm² at 2.36–2.43 Å, Pd–Ti 2.0 per nm² at 2.97 Å, La–S 13.7 per nm² at 3.03–3.17 Å", "structure": {"cell_A": [[3.403, 4.988, 0.0], [-6.806, 4.988, 0.0], [0.0, 0.0, 50.4]], "symbols": "S S Ti S S Ti S S S S Ti S S Ti S S S S Ti S S Ti S S S S Ti S S Ti S S S S Ti S S Ti S S S S Ti S S Ti S S S S Ti S S Ti S S S S Ti S S Ti S S S S Ti S S Ti S S Pd La Pd Pd Pd La Pd Pd Pd La Pd Pd Pd La Pd Pd Pd La Pd Pd Pd La Pd Pd Pd La Pd Pd Pd La Pd Pd", "substrate_atoms": 72, "positions_from_the_learned_potential_A": [[-5.95, 4.88, 7.43], [-2.56, 6.91, 7.43], [-0.85, 5.89, 8.93], [-4.25, 3.4, 9.83], [-2.55, 5.89, 10.69], [-2.55, 8.38, 11.59], [-0.85, 7.36, 13.08], [-4.25, 4.4, 13.1], [-2.55, 6.02, 16.14], [-2.55, 8.05, 16.17], [-0.85, 7.02, 17.65], [-4.25, 4.53, 18.55], [-2.55, 7.02, 19.43], [-5.96, 4.53, 20.32], [-4.25, 3.51, 21.81], [-0.85, 5.53, 21.84], [-2.55, 7.16, 24.88], [-2.55, 9.18, 24.9], [-4.25, 3.17, 26.39], [-0.83, 5.66, 27.32], [-2.54, 8.16, 28.14], [-2.59, 5.72, 29.05], [-4.17, 4.44, 30.47], [-0.88, 6.76, 30.55], [0.86, 4.88, 7.43], [0.84, 1.92, 7.43], [-4.25, 5.89, 8.93], [-4.25, 8.39, 9.83], [-5.95, 5.89, 10.69], [0.85, 3.39, 11.59], [-4.25, 7.36, 13.08], [2.55, 4.4, 13.1], [-5.96, 6.02, 16.14], [0.85, 3.06, 16.17], [-4.25, 7.02, 17.65], [2.55, 4.53, 18.55], [0.85, 2.03, 19.43], [0.85, 4.53, 20.32], [-4.25, 8.49, 21.81], [-4.25, 5.53, 21.84], [0.85, 2.17, 24.88], [0.85, 4.2, 24.9], [-4.25, 8.16, 26.39], [-4.28, 5.69, 27.32], [0.84, 3.18, 28.14], [-5.94, 5.65, 29.17], [2.51, 4.24, 30.53], [-4.25, 7.05, 30.54], [-2.55, 4.88, 7.43], [-2.56, 1.92, 7.43], [-0.85, 0.9, 8.93], [-0.85, 3.4, 9.83], [0.85, 5.89, 10.69], [-2.55, 3.39, 11.59], [-0.85, 2.37, 13.08], [-0.85, 4.4, 13.1], [0.85, 6.02, 16.14], [-2.55, 3.06, 16.17], [-0.85, 2.03, 17.65], [-0.85, 4.53, 18.55], [-2.55, 2.03, 19.43], [-2.55, 4.53, 20.32], [-0.85, 3.51, 21.81], [2.55, 5.53, 21.84], [-2.55, 2.17, 24.88], [-2.55, 4.2, 24.9], [-0.85, 3.17, 26.39], [-0.82, 0.66, 27.33], [-2.55, 3.16, 28.14], [0.9, 5.65, 29.09], [-0.87, 4.59, 30.55], [-0.81, 1.92, 30.48], [-0.42, 5.22, 42.97], [2.39, 5.64, 42.07], [0.63, 3.09, 41.74], [-1.9, 3.15, 40.5], [-0.11, 5.77, 40.37], [0.69, 3.2, 38.96], [-0.99, 0.73, 39.04], [-0.16, 5.69, 37.53], [-1.86, 3.2, 37.53], [2.4, 5.7, 36.19], [0.7, 3.2, 35.97], [-1.79, 3.26, 34.59], [-0.21, 5.64, 34.57], [0.71, 3.1, 32.8], [2.37, 5.53, 33.56], [-2.52, 2.11, 32.12], [-3.83, 7.72, 42.97], [-1.01, 8.13, 42.07], [-2.77, 5.59, 41.74], [-5.3, 5.64, 40.5], [-3.51, 8.26, 40.37], [-2.71, 5.69, 38.96], [-4.39, 3.22, 39.04], [-3.56, 8.19, 37.53], [-5.26, 5.69, 37.53], [-1.01, 8.19, 36.16], [-2.7, 5.68, 35.98], [-5.19, 5.75, 34.6], [-3.61, 8.08, 34.6], [-2.68, 5.64, 32.8], [-1.07, 8.14, 33.5], [-5.91, 4.81, 32.02]], "relaxed_positions_A": [[-5.95, 4.88, 7.43], [-2.56, 6.91, 7.43], [-0.85, 5.89, 8.93], [-4.25, 3.4, 9.83], [-2.55, 5.89, 10.69], [-2.55, 8.38, 11.59], [-0.85, 7.36, 13.08], [-4.25, 4.4, 13.1], [-2.55, 6.02, 16.14], [-2.55, 8.05, 16.17], [-0.85, 7.02, 17.65], [-4.25, 4.53, 18.55], [-2.55, 7.02, 19.43], [-5.96, 4.53, 20.32], [-4.25, 3.51, 21.81], [-0.85, 5.53, 21.84], [-2.55, 7.16, 24.88], [-2.55, 9.18, 24.9], [-4.25, 3.17, 26.39], [-0.84, 5.67, 27.33], [-2.54, 8.17, 28.15], [-2.6, 5.72, 29.03], [-4.15, 4.47, 30.45], [-0.89, 6.75, 30.58], [0.86, 4.88, 7.43], [0.84, 1.92, 7.43], [-4.25, 5.89, 8.93], [-4.25, 8.39, 9.83], [-5.95, 5.89, 10.69], [0.85, 3.39, 11.59], [-4.25, 7.36, 13.08], [2.55, 4.4, 13.1], [-5.96, 6.02, 16.14], [0.85, 3.06, 16.17], [-4.25, 7.02, 17.65], [2.55, 4.53, 18.55], [0.85, 2.03, 19.43], [0.85, 4.53, 20.32], [-4.25, 8.49, 21.81], [-4.25, 5.53, 21.84], [0.85, 2.17, 24.88], [0.85, 4.2, 24.9], [-4.25, 8.16, 26.39], [-4.29, 5.7, 27.31], [0.85, 3.19, 28.15], [-5.94, 5.66, 29.19], [2.51, 4.25, 30.55], [-4.25, 7.08, 30.54], [-2.55, 4.88, 7.43], [-2.56, 1.92, 7.43], [-0.85, 0.9, 8.93], [-0.85, 3.4, 9.83], [0.85, 5.89, 10.69], [-2.55, 3.39, 11.59], [-0.85, 2.37, 13.08], [-0.85, 4.4, 13.1], [0.85, 6.02, 16.14], [-2.55, 3.06, 16.17], [-0.85, 2.03, 17.65], [-0.85, 4.53, 18.55], [-2.55, 2.03, 19.43], [-2.55, 4.53, 20.32], [-0.85, 3.51, 21.81], [2.55, 5.53, 21.84], [-2.55, 2.17, 24.88], [-2.55, 4.2, 24.9], [-0.85, 3.17, 26.39], [-0.83, 0.67, 27.33], [-2.56, 3.17, 28.14], [0.91, 5.67, 29.1], [-0.87, 4.61, 30.56], [-0.83, 1.95, 30.45], [-0.45, 5.14, 42.99], [2.37, 5.55, 42.09], [0.61, 3.01, 41.77], [-1.93, 3.06, 40.52], [-0.14, 5.68, 40.39], [0.66, 3.11, 38.99], [-1.02, 0.64, 39.06], [-0.18, 5.61, 37.56], [-1.88, 3.11, 37.56], [2.37, 5.62, 36.2], [0.68, 3.13, 36.0], [-1.8, 3.2, 34.61], [-0.22, 5.58, 34.58], [0.68, 3.05, 32.84], [2.38, 5.48, 33.56], [-2.49, 2.08, 32.17], [-3.85, 7.63, 42.99], [-1.04, 8.04, 42.09], [-2.8, 5.5, 41.77], [-5.33, 5.55, 40.52], [-3.54, 8.18, 40.39], [-2.74, 5.61, 38.99], [-4.42, 3.13, 39.06], [-3.58, 8.1, 37.56], [-5.29, 5.61, 37.56], [-1.03, 8.1, 36.16], [-2.71, 5.6, 36.01], [-5.2, 5.69, 34.62], [-3.62, 8.03, 34.61], [-2.69, 5.62, 32.85], [-1.05, 8.12, 33.48], [-5.87, 4.82, 32.04]], "largest_force_eV_per_A": 0.021}, "notes_on_the_results": {"warnings": ["The Fermi level has reached r²SCAN's own conduction band, whose carriers hold it back, so the barriers are less sure. The edges are read just behind the relaxed atoms.", "The joined cell has rearranged, moving an atom of Pd in LaPd₃ by 1.3 Å, and another search could end elsewhere.", "The crystals have begun to react or mix, and the values include that. These atoms have lost at least half of their shortest bonds to their own crystal, and are bonded to the other: 1 S of TiS₃ (from S to Pd).", "Alone, the slab of LaPd₃ has rearranged, moving an atom of Pd by 1.2 Å, much as in the joined cell. Its bare levels are that slab's, and the work is measured against it."]}, "run_times": ["structure search with the learned potential PET-MAD and D3 (104 atoms): 266 s on 16 vCPUs (AMD EPYC).", "r²SCAN+rVV10 potentials and edges of a bulk crystal in our DFT code (8 atoms): 4 s on 16 vCPUs (AMD EPYC).", "HSE06 band edges of a bulk crystal in our DFT code (8 atoms): 6 s on 16 vCPUs (AMD EPYC).", "r²SCAN+rVV10 relaxation of a slab in our DFT code, 7 runs (32 to 104 atoms): 32 to 218 s each on 16 vCPUs (AMD EPYC, Intel Xeon).", "r²SCAN+rVV10 single point of a slab in our DFT code, 7 runs (32 to 104 atoms): 37 to 604 s each on 16 vCPUs (AMD EPYC, Intel Xeon)."]}